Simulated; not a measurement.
{"formula": "ZrV3S6", "space_group": "P6_322", "property": "orbital make-up of the electronic states", "method": {"name": "r²SCAN, with Löwdin's projections of the states", "program": "our DFT code", "known_error": "In our tests on 61 crystals, our DFT code and VASP agreed within 0.05 eV on a centre and 1 point on a share nine times in ten, but another choice of orbitals often changes a share by 10 to 60% of itself, and typically moves a centre by 0.1 eV, or by 0.3 for an early metal's d and 0.7 for a metal's p."}, "notes": ["Our DFT code projects the states on free atoms' orbitals, made orthogonal by Löwdin's method, and our own script averages over energy, so counts and shares are approximate.", "A shell's centre is the mean energy of the middle 80% of its filled states, over all its element's atoms, and its marks are the means around their 10% and 90% points. Its count includes its share of the bonds, so a formally empty shell has one too.", "Energies are from the Fermi level, and states are counted down to −17 eV. A shell may have gaps between its marks, so its centre is a mean and needn't be a level. Weight in a distant band can pull a mark far out, and the centre too.", "Densities of states are of both spins, and are converged to about 5%, except beside narrow peaks and in dips. Those at the Fermi level are averaged over about 0.1 eV, so beside a steep edge they take in its tail.", "The rest of the states lies in shells that aren't named, such as most elements' outer s, or in no orbital, as between the atoms. Most metals' empty p shells aren't projected on, so their neighbours' counts and shares take in part of that weight.", "The remaining notes are on the crystal's structure and ground state.", "Without a U, r²SCAN can turn an insulating sulfide or selenide with moments into a metal, as r²SCAN did GaV₄S₈ in our tests, though most such metals had no gap in HSE06 either.", "r²SCAN can give a metal moments that are too large, or that the real one lacks, and can choose the wrong order."], "values": {"filled_shells": {"Zr 4d": {"electrons_per_atom": 2.7, "centre_eV": null, "lower_mark_eV": null, "upper_mark_eV": -0.9}, "V 3d": {"electrons_per_atom": 3.8, "centre_eV": -2.6, "lower_mark_eV": -6.6, "upper_mark_eV": -0.6}, "S 3p": {"electrons_per_atom": 4.6, "centre_eV": -4.41, "lower_mark_eV": -6.3, "upper_mark_eV": -2.6}}, "states_at_the_fermi_level_per_eV_per_atom": 0.39, "mean_states_per_eV_per_atom_in_ranges_from_the_fermi_level": {"−1.5 to 0 eV": 0.38, "−0.3 to 0 eV": 0.28, "0 to 0.3 eV": 0.66, "0 to 1.5 eV": 0.72}, "shares_at_the_fermi_level_percent": {"V 3d": 61, "Zr 4d": 23, "S 3p": 12, "the rest": 4}, "states_at_the_fermi_level_per_eV_per_atom_of_its_element": {"Zr 4d": 0.89, "V 3d": 0.79, "S 3p": 0.079}}, "structure": {"cell": {"a": 5.767, "c": 12.587}, "sites": [["Zr", "2c", "1/3", "2/3", 0.25], ["V", "2a", 0, 0, 0], ["V", "4f", "1/3", "2/3", 0.5008], ["S", "12i", -0.0001, 0.3338, 0.1166]], "relaxed_in": "r²SCAN", "starting_structure": "a guess, made by putting other elements into a known structure and scaling its cell"}, "ground_state": {"method": "r²SCAN", "program": "our DFT code", "energy_above_hull_meV_per_atom": 166, "magnetic_order": "ferrimagnetic"}, "notes_on_the_results": {"notes": ["Part of Zr 4d lies far down, among the s bands, which pull its lower mark down to −11.5 eV, and can pull its centre too, which comes out at −4.77 eV, so neither is given as a value.", "Within 1.5 eV of the Fermi level the density of states, per eV and atom and averaged over about 0.1 eV, is highest (0.98) at +0.55 eV. It stays above half of that from +0.08 to +0.88 eV. Within 1.5 eV of the Fermi level it is lowest (0.12) at −0.35 eV."]}, "run_times": {"this_property": ["Our DFT code, r²SCAN single point with density of states (20 atoms, 147 k-points, 1,014-point k-mesh for the density of states, spin-polarised): 1.9 min on 16 vCPUs (AMD EPYC)."]}}